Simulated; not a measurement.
{"formula": "RaPb2Se3", "space_group": "Immm", "property": "band gap", "method": {"name": "HSE06, without phonons or spin–orbit coupling, but for the values that name the coupling", "program": "dft", "known_error": "In our tests on 56 compounds of Tl, Pb or Bi, HSE06 without spin–orbit coupling missed the measured gap by 0.5 eV on average, and was usually too wide."}, "notes": ["The change that spin–orbit coupling makes to the gap is from HSE06 made self-consistent with it.", "In our tests on 16 gaps under 4 eV, HSE06 with the coupling was 0.2 eV narrower than measured on average, and it can be 1 eV narrower in an ionic crystal.", "Coordinates of k are in the reciprocal axes of the conventional cell.", "The remaining notes are on the crystal's structure and ground state.", "Nearly all the compounds of Ra from which the hull is built are copies of like elements' compounds, so a missing competing phase is likelier than usual."], "structure": {"cell": {"a": 4.473, "b": 6.403, "c": 13.559}, "sites": [["Ra", "2a", 0, 0, 0], ["Pb", "4i", 0, 0, 0.3337], ["Se", "2d", 0.5, 0, 0.5], ["Se", "4j", 0.5, 0, 0.1811]], "relaxed_in": "r²SCAN+rVV10", "starting_structure": "a guess, made by putting other elements into another crystal's structure, with its cell estimated from like compounds, by learned potentials and a fit to DFT's volumes"}, "values": {"band_gap_eV": 1.95, "gap_type": "indirect", "valence_top_at": "zone-boundary point k = (0.5, 0.5, 0.5)", "conduction_bottom_at": "zone-boundary point k = (0.5, 0.5, 0)", "least_direct_gap_eV": 2.06, "least_direct_gap_at": "zone-boundary point k = (0.5, 0.5, 0.5)", "band_gap_with_spin_orbit_eV": 1.25, "least_direct_gap_with_spin_orbit_eV": 1.3}, "ground_state": {"method": "r²SCAN+rVV10", "program": "dft", "energy_above_hull_meV_per_atom": 33, "band_gap_eV": 1.68, "band_gap_with_spin_orbit_eV": 1.01, "magnetic_order": "none"}, "notes_on_the_results": {"notes": ["At their nearest, the two edges' k-points lie 0.23 Å⁻¹ apart."]}, "run_times": {"this_property": ["HSE06 single point with band energies, 2 runs (6 atoms): 13 s (32 k-points, bands at 2 k-points) and 24 s (48 k-points, bands at 5 k-points) on 16 vCPUs (Intel Xeon).", "HSE06+SOC single point with band energies (6 atoms, 32 k-points, bands at 2 k-points): 6.9 min on 32 vCPUs (Intel Xeon).", "Together these used 3.8 vCPU-hours."]}}